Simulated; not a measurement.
{"material": "Cmce P(010) on Pnma MoO₃(100)", "family": "junctions of semiconductors and insulators", "design": {"substrate": "MoO3", "film": "P", "fit": 1}, "method": "One abrupt interface between two stoichiometric slabs in vacuum, at 0 K, with the film strained to the substrate. Each crystal was relaxed beforehand in r²SCAN+rVV10 in VASP. The learned potential PET-MAD ranked its faces and endings, and with D3 chose the arrangement, and but for a ferromagnet set the film's thinning and inner displacements and each slab's far face, which DFT holds as they are. r²SCAN+rVV10 in our DFT code (PAW, 480 eV, dipole correction) relaxed up to 6 Å on each side of the interface, and the same atoms of each slab alone, for up to three pairs of endings. The values are those of the pair with the highest work of separation less what its two cuts cost in the potential. Band edges are those of the unstrained bulk crystals in HSE06, plus any spin–orbit shift from r²SCAN in VASP, lined up by the atoms' potentials in each slab's middle, and followed to the interface along any field there.", "check_against_measurements": {"summary": "The valence offsets were compared with published measurements on 103 pairs, whatever face was measured, and the conduction offsets on 40, many of them derived from measured gaps. They were 0.91 and 0.93 eV off (root mean square). Half of the valence offsets were within 0.38 eV, but 19 missed by over 1 eV, and the worst by 3.9 eV. Sorted afterwards, those with a face that is said to be made neutral by a partly filled plane, or with a warning of a field, did no better than predicting no change, and those with a gap of over 6 eV were about 1.2 eV off. The work and the dipole are unchecked. About a fifth of the library was added after this comparison: most of its magnets, ordered alloys and semimetals, every crystal of over 24 atoms, and those with Pr, Nd or a noble gas.", "properties": {"valence offset": {"bar": "missed, with a mean error in a change of 0.92 eV, against a bar of 0.35 and 1.76 for predicting no change", "least_change_taken_as_resolved": "0.95 eV"}, "conduction offset": {"bar": "missed, with a mean error in a change of 0.70 eV, against a bar of 0.35 and 1.42 for predicting no change", "least_change_taken_as_resolved": "0.95 eV"}}}, "known_limit": "Our DFT code often warns that a k-mesh, which is shifted off Γ, lacks the crystal's symmetry. For 107 bulk crystals with that warning, the HSE06 gaps were within 0.1 eV of VASP's. Its effect on the slabs is untested.", "warnings": ["Nothing tests whether the two crystals would react, or whether this interface could be grown. Other faces, endings or oxygen contents can give very different values."], "caution": "Some of these results are doubtful; see the notes after them.", "substrate": {"formula": "MoO3", "space_group": "Pnma", "lattice_lengths_A": [13.616, 3.687, 3.901], "face": "(100)", "cells_in_the_ending": 1, "outer_planes_before_relaxing": "O, MoO at 1.8 Å, O at 2.2 Å", "hse06_gap_eV": 3.2, "spin_orbit_coupling_included": true, "bare_ionisation_energy_eV": 9.58, "bare_electron_affinity_eV": 6.37}, "film": {"formula": "P", "space_group": "Cmce", "lattice_lengths_A": [3.287, 10.659, 4.484], "face": "(010)", "cells_in_the_ending": 1, "outer_planes_before_relaxing": "P₂, P₂ at 2.1 Å", "hse06_gap_eV": 0.39, "spin_orbit_coupling_included": false, "bare_ionisation_energy_eV": 4.59, "bare_electron_affinity_eV": 4.2}, "fit": "6 cells of P(010) on 6 of MoO₃(100), with [20-1] along [001], in 86.3 Å² and 264 atoms; the film is strained by +0.6% and −3.0% in the plane and +0.9% along its normal", "values": {"valence_offset_eV": 3.03, "conduction_offset_eV": 0.21, "work_of_separation_J_per_m2": 0.28, "shortest_distance_across_A": 2.98, "interface_dipole_eV": -1.96, "alignment": "staggered (type II), with the lower conduction edge in MoO₃ and the higher valence edge in P"}, "standard_errors": {"valence_offset_eV": 0.2, "conduction_offset_eV": 0.2}, "definitions": {"valence_offset_eV": "The film's valence edge less the substrate's.", "conduction_offset_eV": "The film's conduction edge less the substrate's.", "work_of_separation_J_per_m2": "The energy to part the interface into two relaxed slabs, with the film still strained.", "shortest_distance_across_A": "The shortest distance between an atom of the substrate and one of the film.", "interface_dipole_eV": "How far joining raises the film's levels against the substrate's, from where a common vacuum level puts them.", "standard_errors": "Rough allowances for tied endings, a field in a slab or charge in r²SCAN's bands. They aren't statistical, and leave out the method's own error."}, "search": ["the learned potential PET-MAD, with D3's dispersion, relaxed 32 placings, and has a work of separation of 0.40 J/m² for this one", "MoO₃ ends, before relaxing and in one cell of its face, in O, MoO at 1.8 Å, O at 2.2 Å", "P ends, before relaxing and in one cell of its face, in P₂, P₂ at 2.1 Å"], "other_endings": [], "bonding": "shortest distance across 2.98 Å (P–O, the film's atom first); contacts within 1.17 times their covalent radii and 0.7 Å of both atoms' shortest: none", "structure": {"cell_A": [[0.0, 7.803, 0.0], [-11.061, 0.0, 0.0], [0.0, 0.0, 60.48]], "symbols": "O Mo O O O O Mo O O Mo O O O O Mo O O Mo O O O O Mo O O Mo O O O O Mo O O Mo O O O O Mo O O Mo O O O O Mo O O Mo O O O O Mo O O Mo O O O O Mo O O Mo O O O O Mo O O Mo O O O O Mo O O Mo O O O O Mo O O Mo O O O O Mo O O Mo O O O O Mo O O Mo O O O O Mo O O Mo O O O O Mo O O Mo O O O O Mo O O Mo O O O O Mo O O Mo O O O O Mo O P P P P P P P P P P P P P P P P P P P P P P P P P P P P P P P P P P P P P P P P P P P P P P P P P P P P P P P P P P P P P P P P P P P P P P P P P P P P P P P P P P P P P P P P P P P P P P P P P P P P P P P P P P P P P P P P P P P P P P P P", "substrate_atoms": 144, "positions_from_the_learned_potential_A": [[-6.45, 0.11, 7.07], [-6.45, 0.28, 8.73], [-6.46, 2.02, 8.95], [-4.61, 7.79, 9.27], [-6.46, 3.9, 11.11], [-4.61, 1.88, 11.41], [-4.61, 3.61, 11.63], [-4.61, 3.77, 13.3], [-6.45, 1.82, 13.89], [-6.45, 1.65, 15.56], [-6.45, 3.82, 15.78], [-4.61, 1.95, 16.09], [-6.45, 1.95, 17.91], [-4.61, 0.08, 18.22], [-4.61, 2.25, 18.44], [-4.61, 2.08, 20.11], [-6.45, 0.13, 20.7], [-6.45, 0.27, 22.36], [-6.45, 2.0, 22.63], [-4.61, 7.78, 22.92], [-6.45, 3.87, 24.85], [-4.61, 1.86, 25.18], [-4.61, 3.59, 25.37], [-4.59, 3.79, 27.04], [-6.45, 4.01, 7.07], [-6.45, 4.18, 8.73], [-6.46, 5.92, 8.95], [-4.61, 3.89, 9.27], [-6.46, 0.0, 11.11], [-4.61, 5.78, 11.41], [-4.61, 7.51, 11.63], [-4.61, 7.67, 13.3], [-6.45, 5.72, 13.89], [-6.45, 5.55, 15.56], [-6.45, 7.72, 15.78], [-4.61, 5.85, 16.09], [-6.45, 5.85, 17.91], [-4.61, 3.98, 18.22], [-4.61, 6.15, 18.44], [-4.61, 5.99, 20.11], [-6.45, 4.04, 20.7], [-6.45, 4.17, 22.36], [-6.46, 5.9, 22.63], [-4.61, 3.88, 22.92], [-6.45, 7.78, 24.86], [-4.61, 5.76, 25.13], [-4.61, 7.49, 25.37], [-4.65, 7.62, 27.05], [-2.77, 0.11, 7.07], [-2.77, 0.28, 8.73], [-2.77, 2.02, 8.95], [-0.93, 7.79, 9.27], [-2.77, 3.9, 11.11], [-0.93, 1.88, 11.41], [-0.92, 3.61, 11.63], [-0.92, 3.77, 13.3], [-2.77, 1.82, 13.89], [-2.77, 1.65, 15.56], [-2.77, 3.82, 15.78], [-0.92, 1.95, 16.09], [-2.77, 1.95, 17.91], [-0.92, 0.08, 18.22], [-0.92, 2.25, 18.44], [-0.92, 2.08, 20.11], [-2.77, 0.13, 20.7], [-2.77, 0.27, 22.36], [-2.77, 2.0, 22.63], [-0.92, 7.78, 22.92], [-2.77, 3.87, 24.85], [-0.92, 1.86, 25.19], [-0.93, 3.6, 25.38], [-0.98, 3.81, 27.04], [-2.77, 4.01, 7.07], [-2.77, 4.18, 8.73], [-2.77, 5.92, 8.95], [-0.93, 3.89, 9.27], [-2.77, 0.0, 11.11], [-0.93, 5.78, 11.41], [-0.92, 7.51, 11.63], [-0.92, 7.67, 13.3], [-2.77, 5.72, 13.89], [-2.77, 5.55, 15.56], [-2.77, 7.72, 15.78], [-0.92, 5.85, 16.09], [-2.77, 5.85, 17.91], [-0.92, 3.98, 18.22], [-0.92, 6.15, 18.44], [-0.92, 5.99, 20.11], [-2.77, 4.04, 20.7], [-2.77, 4.17, 22.36], [-2.76, 5.9, 22.62], [-0.92, 3.87, 22.92], [-2.77, 7.78, 24.87], [-0.92, 5.76, 25.11], [-0.92, 7.48, 25.37], [-0.88, 7.6, 27.05], [-10.14, 0.11, 7.07], [-10.14, 0.28, 8.73], [-10.14, 2.02, 8.95], [-8.3, 7.79, 9.27], [-10.14, 3.9, 11.11], [-8.3, 1.88, 11.41], [-8.3, 3.61, 11.63], [-8.3, 3.77, 13.3], [-10.14, 1.82, 13.89], [-10.14, 1.65, 15.56], [-10.14, 3.82, 15.78], [-8.3, 1.95, 16.09], [-10.14, 1.95, 17.91], [-8.3, 0.08, 18.22], [-8.3, 2.25, 18.44], [-8.3, 2.08, 20.11], [-10.14, 0.13, 20.7], [-10.14, 0.27, 22.36], [-10.14, 2.0, 22.63], [-8.3, 7.79, 22.92], [-10.14, 3.87, 24.86], [-8.3, 1.86, 25.21], [-8.29, 3.6, 25.38], [-8.26, 3.84, 27.04], [-10.14, 4.01, 7.07], [-10.14, 4.18, 8.73], [-10.14, 5.92, 8.95], [-8.3, 3.89, 9.27], [-10.14, 0.0, 11.11], [-8.3, 5.78, 11.41], [-8.3, 7.51, 11.63], [-8.3, 7.67, 13.3], [-10.14, 5.72, 13.89], [-10.14, 5.55, 15.56], [-10.14, 7.72, 15.78], [-8.3, 5.85, 16.09], [-10.14, 5.85, 17.91], [-8.3, 3.98, 18.22], [-8.3, 6.15, 18.44], [-8.3, 5.99, 20.11], [-10.14, 4.04, 20.7], [-10.14, 4.17, 22.36], [-10.14, 5.9, 22.63], [-8.3, 3.87, 22.92], [-10.14, 7.79, 24.85], [-8.3, 5.76, 25.1], [-8.3, 7.48, 25.37], [-8.3, 7.59, 27.05], [-8.79, 3.09, 53.41], [-9.07, 0.94, 53.4], [-8.15, 3.54, 51.31], [-6.02, 3.09, 51.3], [-7.86, 1.79, 48.06], [-9.99, 2.23, 48.05], [-7.23, 2.23, 45.94], [-6.94, 4.39, 45.93], [-8.78, 3.09, 42.69], [-9.07, 0.93, 42.68], [-8.15, 3.53, 40.57], [-6.01, 3.09, 40.56], [-7.86, 1.79, 37.31], [-9.99, 2.23, 37.3], [-7.23, 2.23, 35.19], [-6.94, 4.39, 35.18], [-8.88, 3.02, 32.02], [-9.16, 0.86, 31.95], [-8.28, 3.44, 29.92], [-6.14, 3.03, 29.85], [-3.26, 3.09, 53.41], [-3.54, 0.94, 53.4], [-2.62, 3.54, 51.31], [-0.49, 3.09, 51.3], [-2.33, 1.79, 48.06], [-4.46, 2.23, 48.05], [-1.7, 2.23, 45.94], [-1.41, 4.39, 45.93], [-3.25, 3.09, 42.69], [-3.54, 0.93, 42.68], [-2.62, 3.53, 40.57], [-0.48, 3.09, 40.56], [-2.33, 1.79, 37.31], [-4.46, 2.23, 37.3], [-1.7, 2.23, 35.19], [-1.41, 4.39, 35.18], [-3.35, 3.04, 31.95], [-3.65, 0.88, 31.97], [-2.69, 3.48, 29.85], [-0.55, 3.03, 29.91], [-10.63, 5.69, 53.41], [-10.91, 3.54, 53.4], [-10.0, 6.14, 51.31], [-7.87, 5.69, 51.3], [-9.7, 4.39, 48.06], [-0.77, 4.83, 48.05], [-9.07, 4.83, 45.94], [-8.78, 6.99, 45.93], [-10.62, 5.69, 42.69], [-10.91, 3.53, 42.68], [-9.99, 6.13, 40.57], [-7.86, 5.69, 40.56], [-9.7, 4.39, 37.31], [-0.77, 4.83, 37.3], [-9.07, 4.83, 35.19], [-8.78, 6.99, 35.18], [-10.72, 5.64, 31.94], [-11.01, 3.49, 32.01], [-10.1, 6.07, 29.83], [-7.97, 5.6, 29.81], [-5.1, 5.69, 53.41], [-5.38, 3.54, 53.4], [-4.47, 6.14, 51.31], [-2.34, 5.69, 51.3], [-4.17, 4.39, 48.06], [-6.3, 4.83, 48.05], [-3.54, 4.83, 45.94], [-3.25, 6.99, 45.93], [-5.09, 5.69, 42.69], [-5.38, 3.53, 42.68], [-4.46, 6.13, 40.57], [-2.33, 5.69, 40.56], [-4.17, 4.39, 37.31], [-6.3, 4.83, 37.3], [-3.54, 4.83, 35.19], [-3.25, 6.99, 35.18], [-5.19, 5.64, 31.91], [-5.48, 3.48, 31.93], [-4.55, 6.09, 29.81], [-2.42, 5.64, 29.81], [-1.42, 0.49, 53.41], [-1.7, 6.14, 53.4], [-0.78, 0.93, 51.31], [-9.71, 0.49, 51.3], [-0.48, 6.99, 48.06], [-2.62, 7.43, 48.05], [-10.91, 7.43, 45.94], [-10.62, 1.79, 45.93], [-1.41, 0.49, 42.69], [-1.69, 6.13, 42.68], [-0.77, 0.93, 40.57], [-9.7, 0.49, 40.56], [-0.48, 6.99, 37.31], [-2.62, 7.43, 37.3], [-10.91, 7.43, 35.19], [-10.62, 1.79, 35.18], [-1.52, 0.42, 32.01], [-1.8, 6.07, 31.92], [-0.89, 0.89, 29.92], [-9.82, 0.43, 29.85], [-6.95, 0.49, 53.41], [-7.23, 6.14, 53.4], [-6.31, 0.93, 51.31], [-4.18, 0.49, 51.3], [-6.01, 6.99, 48.06], [-8.15, 7.43, 48.05], [-5.38, 7.43, 45.94], [-5.09, 1.79, 45.93], [-6.94, 0.49, 42.69], [-7.23, 6.13, 42.68], [-6.3, 0.93, 40.57], [-4.17, 0.49, 40.56], [-6.01, 6.99, 37.31], [-8.15, 7.43, 37.3], [-5.38, 7.43, 35.19], [-5.09, 1.79, 35.18], [-7.03, 0.42, 31.93], [-7.32, 6.07, 31.91], [-6.39, 0.87, 29.84], [-4.24, 0.45, 29.86]], "relaxed_positions_A": [[-6.45, 0.11, 7.07], [-6.45, 0.28, 8.73], [-6.46, 2.02, 8.95], [-4.61, 7.79, 9.27], [-6.46, 3.9, 11.11], [-4.61, 1.88, 11.41], [-4.61, 3.61, 11.63], [-4.61, 3.77, 13.3], [-6.45, 1.82, 13.89], [-6.45, 1.65, 15.56], [-6.45, 3.82, 15.78], [-4.61, 1.95, 16.09], [-6.45, 1.95, 17.91], [-4.61, 0.08, 18.22], [-4.61, 2.25, 18.44], [-4.61, 2.08, 20.11], [-6.45, 0.13, 20.7], [-6.45, 0.3, 22.36], [-6.45, 2.03, 22.58], [-4.61, 7.81, 22.9], [-6.45, 3.89, 24.71], [-4.61, 1.88, 25.08], [-4.61, 3.64, 25.25], [-4.59, 3.82, 26.92], [-6.45, 4.01, 7.07], [-6.45, 4.18, 8.73], [-6.46, 5.92, 8.95], [-4.61, 3.89, 9.27], [-6.46, 0.0, 11.11], [-4.61, 5.78, 11.41], [-4.61, 7.51, 11.63], [-4.61, 7.67, 13.3], [-6.45, 5.72, 13.89], [-6.45, 5.55, 15.56], [-6.45, 7.72, 15.78], [-4.61, 5.85, 16.09], [-6.45, 5.85, 17.91], [-4.61, 3.98, 18.22], [-4.61, 6.15, 18.44], [-4.61, 5.99, 20.11], [-6.45, 4.04, 20.7], [-6.45, 4.2, 22.36], [-6.45, 5.93, 22.58], [-4.61, 3.91, 22.9], [-6.45, 7.8, 24.72], [-4.61, 5.79, 25.04], [-4.61, 7.53, 25.25], [-4.64, 7.67, 26.93], [-2.77, 0.11, 7.07], [-2.77, 0.28, 8.73], [-2.77, 2.02, 8.95], [-0.93, 7.79, 9.27], [-2.77, 3.9, 11.11], [-0.93, 1.88, 11.41], [-0.92, 3.61, 11.63], [-0.92, 3.77, 13.3], [-2.77, 1.82, 13.89], [-2.77, 1.65, 15.56], [-2.77, 3.82, 15.78], [-0.92, 1.95, 16.09], [-2.77, 1.95, 17.91], [-0.92, 0.08, 18.22], [-0.92, 2.25, 18.44], [-0.92, 2.08, 20.11], [-2.77, 0.13, 20.7], [-2.76, 0.3, 22.36], [-2.77, 2.03, 22.58], [-0.92, 7.82, 22.9], [-2.77, 3.89, 24.7], [-0.92, 1.88, 25.09], [-0.93, 3.64, 25.25], [-0.96, 3.84, 26.92], [-2.77, 4.01, 7.07], [-2.77, 4.18, 8.73], [-2.77, 5.92, 8.95], [-0.93, 3.89, 9.27], [-2.77, 0.0, 11.11], [-0.93, 5.78, 11.41], [-0.92, 7.51, 11.63], [-0.92, 7.67, 13.3], [-2.77, 5.72, 13.89], [-2.77, 5.55, 15.56], [-2.77, 7.72, 15.78], [-0.92, 5.85, 16.09], [-2.77, 5.85, 17.91], [-0.92, 3.98, 18.22], [-0.92, 6.15, 18.44], [-0.92, 5.99, 20.11], [-2.77, 4.04, 20.7], [-2.76, 4.2, 22.36], [-2.76, 5.94, 22.58], [-0.92, 3.91, 22.9], [-2.76, 7.8, 24.73], [-0.92, 5.79, 25.02], [-0.92, 7.53, 25.26], [-0.89, 7.65, 26.93], [-10.14, 0.11, 7.07], [-10.14, 0.28, 8.73], [-10.14, 2.02, 8.95], [-8.3, 7.79, 9.27], [-10.14, 3.9, 11.11], [-8.3, 1.88, 11.41], [-8.3, 3.61, 11.63], [-8.3, 3.77, 13.3], [-10.14, 1.82, 13.89], [-10.14, 1.65, 15.56], [-10.14, 3.82, 15.78], [-8.3, 1.95, 16.09], [-10.14, 1.95, 17.91], [-8.3, 0.08, 18.22], [-8.3, 2.25, 18.44], [-8.3, 2.08, 20.11], [-10.14, 0.13, 20.7], [-10.14, 0.3, 22.36], [-10.14, 2.03, 22.58], [-8.3, 7.82, 22.9], [-10.14, 3.89, 24.72], [-8.29, 1.89, 25.1], [-8.29, 3.64, 25.25], [-8.27, 3.85, 26.91], [-10.14, 4.01, 7.07], [-10.14, 4.18, 8.73], [-10.14, 5.92, 8.95], [-8.3, 3.89, 9.27], [-10.14, 0.0, 11.11], [-8.3, 5.78, 11.41], [-8.3, 7.51, 11.63], [-8.3, 7.67, 13.3], [-10.14, 5.72, 13.89], [-10.14, 5.55, 15.56], [-10.14, 7.72, 15.78], [-8.3, 5.85, 16.09], [-10.14, 5.85, 17.91], [-8.3, 3.98, 18.22], [-8.3, 6.15, 18.44], [-8.3, 5.99, 20.11], [-10.14, 4.04, 20.7], [-10.14, 4.2, 22.36], [-10.14, 5.93, 22.58], [-8.3, 3.91, 22.91], [-10.14, 7.8, 24.72], [-8.3, 5.79, 25.02], [-8.3, 7.53, 25.26], [-8.3, 7.65, 26.93], [-8.81, 3.08, 53.38], [-9.09, 0.93, 53.37], [-8.17, 3.52, 51.28], [-6.04, 3.08, 51.27], [-7.88, 1.78, 48.04], [-10.01, 2.22, 48.03], [-7.24, 2.22, 45.92], [-6.95, 4.38, 45.91], [-8.8, 3.08, 42.66], [-9.09, 0.92, 42.65], [-8.17, 3.52, 40.54], [-6.03, 3.08, 40.53], [-7.88, 1.78, 37.29], [-10.01, 2.22, 37.28], [-7.24, 2.22, 35.17], [-6.95, 4.38, 35.16], [-8.81, 3.06, 31.99], [-9.11, 0.9, 31.95], [-8.2, 3.49, 29.87], [-6.07, 3.06, 29.83], [-3.28, 3.08, 53.38], [-3.56, 0.93, 53.37], [-2.64, 3.52, 51.28], [-0.51, 3.08, 51.27], [-2.35, 1.78, 48.04], [-4.48, 2.22, 48.03], [-1.71, 2.22, 45.92], [-1.42, 4.38, 45.91], [-3.27, 3.08, 42.66], [-3.56, 0.92, 42.65], [-2.63, 3.52, 40.54], [-0.5, 3.08, 40.53], [-2.35, 1.78, 37.29], [-4.48, 2.22, 37.28], [-1.71, 2.22, 35.17], [-1.42, 4.38, 35.16], [-3.27, 3.06, 31.94], [-3.58, 0.9, 31.96], [-2.63, 3.5, 29.82], [-0.49, 3.06, 29.86], [-10.65, 5.68, 53.38], [-10.93, 3.53, 53.37], [-10.01, 6.12, 51.28], [-7.88, 5.68, 51.27], [-9.72, 4.38, 48.04], [-0.79, 4.82, 48.03], [-9.09, 4.82, 45.92], [-8.8, 6.98, 45.91], [-10.64, 5.68, 42.66], [-10.93, 3.52, 42.65], [-10.01, 6.12, 40.54], [-7.88, 5.68, 40.53], [-9.72, 4.38, 37.29], [-0.79, 4.82, 37.28], [-9.09, 4.82, 35.17], [-8.8, 6.98, 35.16], [-10.65, 5.68, 31.93], [-10.95, 3.52, 31.98], [-10.03, 6.11, 29.81], [-7.9, 5.65, 29.81], [-5.12, 5.68, 53.38], [-5.4, 3.53, 53.37], [-4.48, 6.12, 51.28], [-2.35, 5.68, 51.27], [-4.19, 4.38, 48.04], [-6.32, 4.82, 48.03], [-3.56, 4.82, 45.92], [-3.27, 6.98, 45.91], [-5.11, 5.68, 42.66], [-5.4, 3.52, 42.65], [-4.48, 6.12, 40.54], [-2.35, 5.68, 40.53], [-4.19, 4.38, 37.29], [-6.32, 4.82, 37.28], [-3.56, 4.82, 35.17], [-3.27, 6.98, 35.16], [-5.13, 5.66, 31.92], [-5.41, 3.51, 31.94], [-4.49, 6.12, 29.81], [-2.35, 5.67, 29.8], [-1.43, 0.48, 53.38], [-1.71, 6.13, 53.37], [-0.8, 0.92, 51.28], [-9.73, 0.48, 51.27], [-0.5, 6.98, 48.04], [-2.63, 7.42, 48.03], [-10.93, 7.42, 45.92], [-10.64, 1.78, 45.91], [-1.42, 0.48, 42.66], [-1.71, 6.12, 42.65], [-0.79, 0.92, 40.54], [-9.72, 0.47, 40.53], [-0.5, 6.98, 37.29], [-2.63, 7.42, 37.28], [-10.93, 7.42, 35.17], [-10.64, 1.78, 35.16], [-1.44, 0.45, 31.98], [-1.73, 6.1, 31.93], [-0.82, 0.91, 29.87], [-9.75, 0.46, 29.83], [-6.96, 0.48, 53.38], [-7.25, 6.13, 53.37], [-6.33, 0.92, 51.28], [-4.2, 0.48, 51.27], [-6.03, 6.98, 48.04], [-8.16, 7.42, 48.03], [-5.4, 7.42, 45.92], [-5.11, 1.78, 45.91], [-6.95, 0.48, 42.66], [-7.24, 6.12, 42.65], [-6.32, 0.92, 40.54], [-4.19, 0.47, 40.53], [-6.03, 6.98, 37.29], [-8.16, 7.42, 37.28], [-5.4, 7.42, 35.17], [-5.11, 1.78, 35.16], [-6.97, 0.46, 31.93], [-7.26, 6.11, 31.92], [-6.33, 0.91, 29.82], [-4.19, 0.47, 29.83]], "largest_force_eV_per_A": 0.048}, "notes_on_the_results": {"warnings": ["r²SCAN all but closes P's gap, so its edges are less sure.", "In r²SCAN's narrower gaps the two crystals' bands overlap, so charge that passes between them may make the offsets too small."]}, "run_times": ["structure search with the learned potential PET-MAD and D3 (264 atoms): 611 s on 16 vCPUs (AMD EPYC).", "r²SCAN+rVV10 potentials and edges of a bulk crystal in our DFT code, 2 runs (4 to 16 atoms): 6 s each on 16 vCPUs (AMD EPYC).", "HSE06 band edges of a bulk crystal in our DFT code, 2 runs (4 to 16 atoms): 7 to 13 s each on 16 vCPUs (AMD EPYC, Intel Xeon).", "r²SCAN+rVV10 relaxation of a slab in our DFT code, 3 runs (120 to 264 atoms): 145 to 1,321 s each on 16 vCPUs (AMD EPYC, Intel Xeon).", "r²SCAN+rVV10 single point of a slab in our DFT code, 3 runs (120 to 264 atoms): 59 to 429 s each on 16 vCPUs (AMD EPYC, Intel Xeon)."]}